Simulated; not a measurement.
{"series": "The wires of HfSi2 (C49) along [100]", "what_changes": "the diameter, and with it the cross-section's shape and any surplus element", "about": "These values are gathered from the members' own records, and the series may have further members that aren't given here. A pair of members is compared in the methods that have both. The methods disagree on it if two put it in opposite orders, each by more than any stated margin, and it's otherwise too close to tell if one is within that margin. Signs are counted likewise. A percentage is null where the mean size is within the margin. Agreement between methods doesn't show that they're right.", "quantities": [{"quantity": "the ballistic conductance per area along [100], in 1/(fΩ m²)", "methods_and_checks": [{"for": ["0.47 nm, of HfSi3", "0.58 nm, of Hf2Si4", "0.92 nm, of Hf5Si10"], "about": "Plane-wave DFT in VASP, for perfect, free-standing cuts through the crystal, relaxed in r²SCAN in their shortest repeat, and scaled to each other method's lattice. Sizes are nominal. The ballistic conductance counts the open channels at 300 K, and isn't a resistivity. It hasn't been checked against measurements."}, {"for": ["0.82 nm, of Hf4Si8", "1.30 nm, of Hf10Si20", "1.48 nm, of Hf13Si26"], "about": "Plane-wave DFT in VASP, for perfect, free-standing cuts through the crystal, relaxed in r²SCAN in their shortest repeat, and scaled to each other method's lattice. PBEsol+SOC has spin–orbit coupling. Sizes are nominal. The ballistic conductance counts the open channels at 300 K, and isn't a resistivity. It hasn't been checked against measurements."}], "members": [{"member": "0.47 nm, of HfSi3", "note": "It has moments in r²SCAN, unlike the bulk in these runs. r²SCAN tends to overestimate a metal's moments, so they may be too large or spurious.", "r²SCAN": 0.876, "PBEsol": 0.909, "RPBE": 0.867}, {"member": "0.58 nm, of Hf2Si4", "note": "It has moments in r²SCAN, unlike the bulk in these runs. r²SCAN tends to overestimate a metal's moments, so they may be too large or spurious. In r²SCAN two starts ended in different states of the spins. ", "r²SCAN": 0.441, "PBEsol": 1.03, "RPBE": 0.993}, {"member": "0.82 nm, of Hf4Si8", "note": "An atom moved by 0.7 Å from the ideal cut, so this has partly rebuilt itself, and may no longer have the named faces or the crystal's packing.", "r²SCAN": 0.424, "PBEsol": 0.487, "RPBE": 0.443, "PBEsol+SOC": 0.458}, {"member": "0.92 nm, of Hf5Si10", "note": "An atom moved by 0.6 Å from the ideal cut, so this has partly rebuilt itself, and may no longer have the named faces or the crystal's packing. It has moments in r²SCAN, unlike the bulk in these runs. r²SCAN tends to overestimate a metal's moments, so they may be too large or spurious. Its moments gain only 8 meV, on few k-points, and weren't checked on denser ones, which removed some such gains in other wires.", "r²SCAN": 0.237, "PBEsol": 0.371, "RPBE": 0.321}, {"member": "1.30 nm, of Hf10Si20", "note": "An atom moved by 1.2 Å from the ideal cut, so this has partly rebuilt itself, and may no longer have the named faces or the crystal's packing.", "r²SCAN": 0.238, "PBEsol": 0.252, "RPBE": 0.234, "PBEsol+SOC": 0.234}, {"member": "1.48 nm, of Hf13Si26", "note": "An atom moved by 1.6 Å from the ideal cut, so this has partly rebuilt itself, and may no longer have the named faces or the crystal's packing. In r²SCAN and PBEsol the conductance changes by over half within 0.1 eV of the chemical potential, so a small error in the levels would move it much.", "r²SCAN": 0.162, "PBEsol": 0.174, "RPBE": 0.171, "PBEsol+SOC": 0.182}], "agreement": {"margin": 0.01, "all methods": {"on_each_member's_sign": {"agree": 6, "disagree": 0}, "on_each_pair's_order": {"agree": 13, "disagree": 1, "too_close_to_tell": 1}}, "PBEsol against r²SCAN": {"on_each_member's_sign": {"agree": 6, "disagree": 0}, "on_each_pair's_order": {"agree": 13, "disagree": 1, "too_close_to_tell": 1}, "mean_difference": 0.141, "mean_absolute_difference_as_percent_of_the_mean_size": 35.5, "mean_absolute_difference_in_changes_between_members_as_percent_of_their_mean_size": 75.0}, "RPBE against r²SCAN": {"on_each_member's_sign": {"agree": 6, "disagree": 0}, "on_each_pair's_order": {"agree": 13, "disagree": 1, "too_close_to_tell": 1}, "mean_difference": 0.109, "mean_absolute_difference_as_percent_of_the_mean_size": 28.5, "mean_absolute_difference_in_changes_between_members_as_percent_of_their_mean_size": 70.5}, "PBEsol+SOC against r²SCAN": {"on_each_member's_sign": {"agree": 3, "disagree": 0}, "on_each_pair's_order": {"agree": 3, "disagree": 0}, "mean_difference": 0.0167, "mean_absolute_difference_as_percent_of_the_mean_size": 7.0, "mean_absolute_difference_in_changes_between_members_as_percent_of_their_mean_size": 14.5}}}, {"quantity": "the excess energy over the bulk and any surplus element, for the nominal surface, in J/m²", "methods_and_checks": [{"for": ["0.47 nm, of HfSi3", "0.58 nm, of Hf2Si4", "0.92 nm, of Hf5Si10"], "about": "Plane-wave DFT in VASP, for perfect, free-standing cuts through the crystal, relaxed in r²SCAN in their shortest repeat, and scaled to each other method's lattice. Sizes are nominal. The ballistic conductance counts the open channels at 300 K, and isn't a resistivity. It hasn't been checked against measurements."}, {"for": ["0.82 nm, of Hf4Si8", "1.30 nm, of Hf10Si20", "1.48 nm, of Hf13Si26"], "about": "Plane-wave DFT in VASP, for perfect, free-standing cuts through the crystal, relaxed in r²SCAN in their shortest repeat, and scaled to each other method's lattice. PBEsol+SOC has spin–orbit coupling. Sizes are nominal. The ballistic conductance counts the open channels at 300 K, and isn't a resistivity. It hasn't been checked against measurements."}], "members": [{"member": "0.47 nm, of HfSi3", "note": "It has moments in r²SCAN, unlike the bulk in these runs. r²SCAN tends to overestimate a metal's moments, so they may be too large or spurious.", "r²SCAN": 2.18, "PBEsol": 2.29, "RPBE": 1.86}, {"member": "0.58 nm, of Hf2Si4", "note": "It has moments in r²SCAN, unlike the bulk in these runs. r²SCAN tends to overestimate a metal's moments, so they may be too large or spurious. In r²SCAN two starts ended in different states of the spins. ", "r²SCAN": 2.24, "PBEsol": 2.35, "RPBE": 1.92}, {"member": "0.82 nm, of Hf4Si8", "note": "An atom moved by 0.7 Å from the ideal cut, so this has partly rebuilt itself, and may no longer have the named faces or the crystal's packing.", "r²SCAN": 2.06, "PBEsol": 2.22, "RPBE": 1.75}, {"member": "0.92 nm, of Hf5Si10", "note": "An atom moved by 0.6 Å from the ideal cut, so this has partly rebuilt itself, and may no longer have the named faces or the crystal's packing. It has moments in r²SCAN, unlike the bulk in these runs. r²SCAN tends to overestimate a metal's moments, so they may be too large or spurious. Its moments gain only 8 meV, on few k-points, and weren't checked on denser ones, which removed some such gains in other wires.", "r²SCAN": 1.88, "PBEsol": 2.03, "RPBE": 1.6}, {"member": "1.30 nm, of Hf10Si20", "note": "An atom moved by 1.2 Å from the ideal cut, so this has partly rebuilt itself, and may no longer have the named faces or the crystal's packing.", "r²SCAN": 1.79, "PBEsol": 1.94, "RPBE": 1.52}, {"member": "1.48 nm, of Hf13Si26", "note": "An atom moved by 1.6 Å from the ideal cut, so this has partly rebuilt itself, and may no longer have the named faces or the crystal's packing. In r²SCAN and PBEsol the conductance changes by over half within 0.1 eV of the chemical potential, so a small error in the levels would move it much.", "r²SCAN": 1.79, "PBEsol": 1.96, "RPBE": 1.51}], "agreement": {"margin": 0.03, "all methods": {"on_each_member's_sign": {"agree": 6, "disagree": 0}, "on_each_pair's_order": {"agree": 14, "disagree": 0, "too_close_to_tell": 1}}, "PBEsol against r²SCAN": {"on_each_member's_sign": {"agree": 6, "disagree": 0}, "on_each_pair's_order": {"agree": 14, "disagree": 0, "too_close_to_tell": 1}, "mean_difference": 0.142, "mean_absolute_difference_as_percent_of_the_mean_size": 7.1, "mean_absolute_difference_in_changes_between_members_as_percent_of_their_mean_size": 12.5}, "RPBE against r²SCAN": {"on_each_member's_sign": {"agree": 6, "disagree": 0}, "on_each_pair's_order": {"agree": 14, "disagree": 0, "too_close_to_tell": 1}, "mean_difference": -0.297, "mean_absolute_difference_as_percent_of_the_mean_size": 14.9, "mean_absolute_difference_in_changes_between_members_as_percent_of_their_mean_size": 11.1}}}]}